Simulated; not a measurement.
{"material": "Pnma ZrGe(110) on P4mm BaTiO₃(110)", "family": "metals on semiconductors and insulators", "design": {"substrate": "BaTiO3", "film": "ZrGe", "fit": 1}, "method": "One abrupt interface between two stoichiometric slabs in vacuum, at 0 K, with the film strained to the substrate. Indices are on the axes of each space group's standard setting. Each crystal was relaxed beforehand in r²SCAN+rVV10 in VASP. The learned potential PET-MAD ranked its faces and endings, and with D3 chose the arrangement, and but for magnetic metals and some other magnets set the film's thinning and inner displacements and each slab's far face, which DFT holds as they are. r²SCAN+rVV10 in our DFT code (PAW, 480 eV, dipole correction) relaxed up to 6 Å on each side of the interface, and the same atoms of each slab alone, for up to three pairs of endings. The values are those of the pair with the highest work of separation less the cost of its two cuts, which is the potential's less what the bare slabs gain in DFT. Band edges are those of the unstrained bulk crystals in HSE06, plus any spin–orbit shift from r²SCAN in VASP, lined up by the atoms' potentials in each slab's middle, and followed to the interface along any field there.", "check_against_measurements": {"summary": "The barriers were compared with published measurements on 249 pairs, whatever face was measured and with a pair's two barriers related by its measured gap, and were 0.45 eV off for electrons and 0.53 for holes (root mean square), with the largest misses on wide gaps. Their differences between two substrates under one metal beat predicting none, though for electrons only narrowly without the gaps of over 5 eV, but those between two metals on one substrate didn't: they were 0.44 eV off against 0.38, though 70% of those measured at 0.2 eV or more had the right sign. The works were compared with those of 62 pairs, mostly from liquid drops on ceramics or glass and then raised by 28% (the median by which the solid metals' calculated surface energies exceed their liquids' measured surface tensions), and were 0.76 J/m² too high on average, most of all on nitrides, SiC and diamond, and their differences were worse than predicting none (1.04 against 0.54 J/m²). The dipole is unchecked. Where two metals' barriers were calculated to differ by 0.65 eV or more, the measured difference was typically a third of that, so a ranking of metals is the calculation's, and may not hold in real contacts. The 25 electron barriers that were calculated at 0.6 eV or less, with 1.5 eV or more for holes, were 0.5 eV too low on average. About a fifth of the library was added after this comparison: most of its magnets, ordered alloys and semimetals, every crystal of over 24 atoms, and those with Pr, Nd or a noble gas. Eleven electron barriers with those metals, seven of them Cr's, were then 0.77 eV off, or 0.43 without Cr on BN, which was 2.2 eV too low. Three more were stopped unfinished.", "properties": {"electron barrier": {"bar": "missed, with an error in a change of substrate of 0.63 eV, against a bar of 0.40 and 1.31 for predicting no change", "least_change_taken_as_resolved": "0.65 eV"}, "hole barrier": {"bar": "missed, with an error in a change of substrate of 0.80 eV, against a bar of 0.40 and 1.71 for predicting no change", "least_change_taken_as_resolved": "0.8 eV"}}, "failed": {"a barrier's change between two metals on one substrate": "an error of 0.44 eV, against a bar of 0.40 and 0.38 for predicting no change", "work of separation": "an error in a change of 1.04 J/m², against a bar of 0.45 and 0.54 for predicting no change"}}, "known_limit": "Against measurements of liquid metals on crystals with a gap, this method's works of separation did worse than predicting no change. They are those of ideal, clean faces, and can be many times the measured ones, above all on diamond, SiC and nitrides.", "warnings": ["Nothing tests how far the two crystals would react in time, or whether this interface could be grown. Other faces, endings or oxygen contents can give very different values."], "caution": "Some of these results are doubtful; see the notes after them.", "substrate": {"formula": "BaTiO3", "space_group": "P4mm", "lattice_lengths_A": [3.976, 3.976, 4.038], "face": "(110)", "cells_in_the_ending": 1, "outer_planes_before_relaxing": "O, BaTiO at 1.4 Å, O₂ at 2.8 Å (the cut goes through a plane of O₂, and leaves it partly filled, with O)", "on_the_relaxed_bare_face": "each element's outermost atom lies at a depth of 0.0 Å for O, 1.0 Å for Ba and 1.3 Å for Ti", "hse06_gap_eV": 3.28, "r2scan_rvv10_gap_without_spin_orbit_coupling_eV": 2.21, "spin_orbit_coupling_included": true, "bare_ionisation_energy_eV": 6.88, "bare_electron_affinity_eV": 3.6}, "film": {"formula": "ZrGe", "space_group": "Pnma", "lattice_lengths_A": [7.081, 3.903, 5.399], "face": "(110)", "cells_in_the_ending": 1, "outer_planes_before_relaxing": "Zr, Ge at 0.4 Å, Ge at 0.8 Å, Zr at 1.2 Å", "on_the_relaxed_bare_face": "each element's outermost atom lies at a depth of 0.0 Å for Zr and 0.0 Å for Ge", "note": "The lattice lengths are the unstrained crystal's, and the bare levels the strained film's.", "bare_work_function_eV": 3.77}, "fit": "1 cell of ZrGe(110) on 2 of BaTiO₃(110), with [001] along [1-10], in 45.4 Å² and 98 atoms; the film is strained by +4.2% and −0.1% in the plane and −0.8% along its normal", "values": {"electron_barrier_eV": 0.05, "hole_barrier_eV": 3.23, "work_of_separation_J_per_m2": 1.8, "shortest_distance_across_A": 2.05, "interface_dipole_eV": 0.12}, "standard_errors": {"electron_barrier_eV": 0.2, "hole_barrier_eV": 0.2, "interface_dipole_eV": 0.2}, "definitions": {"electron_barrier_eV": "The substrate's conduction edge less the Fermi level.", "hole_barrier_eV": "The Fermi level less the substrate's valence edge.", "work_of_separation_J_per_m2": "The energy to part the interface into two relaxed slabs, with the film still strained.", "shortest_distance_across_A": "The shortest distance between an atom of the substrate and one of the film.", "interface_dipole_eV": "How far joining raises the film's levels against the substrate's, from where a common vacuum level puts them.", "standard_errors": "Rough allowances for tied endings, a field in a slab, charge in r²SCAN's bands or a semimetal's gap on the k-mesh. They aren't statistical, and leave out the method's own error."}, "search": ["the learned potential PET-MAD, with D3's dispersion, relaxed 64 placings of 2 pairs of endings, and has a work of separation of 2.07 J/m² for this one", "BaTiO₃ ends, before relaxing and in one cell of its face, in O, BaTiO at 1.4 Å, O₂ at 2.8 Å (the cut goes through a plane of O₂, and leaves it partly filled, with O)", "ZrGe ends, before relaxing and in one cell of its face, in Zr, Ge at 0.4 Å, Ge at 0.8 Å, Zr at 1.2 Å"], "other_endings": ["in the same DFT with ZrGe ending in Ge, Zr at 0.4 Å, Zr at 0.9 Å, Ge at 1.4 Å, which ranks 0.11 J/m² behind: electron barrier 0.02 eV, hole barrier 3.27 eV, dipole +0.43 eV and work of separation 1.72 J/m², with a bare work function of 4.04 eV for ZrGe and Zr–O nearest across (its joined cell's furthest atom, of O, moved 0.68 Å; less sure, for charge in r²SCAN's own bands and a rearranged bare slab)"], "bonding": "shortest distance across 2.05 Å (Zr–O, the film's atom first); contacts within 1.17 times their covalent radii and 0.7 Å of both atoms' shortest: Zr–O 8.8 per nm² at 2.05–2.22 Å, Ge–Ti 2.2 per nm² at 3.02 Å, Ge–Ba 8.8 per nm² at 3.21–3.78 Å", "structure": {"cell_A": [[0.0, 5.623, 0.0], [-8.076, 0.0, 0.0], [0.0, 0.0, 44.8]], "symbols": "O Ba Ti O O O Ba Ti O O O Ba Ti O O O Ba Ti O O O Ba Ti O O O Ba Ti O O O Ba Ti O O O Ba Ti O O O Ba Ti O O O Ba Ti O O O Ba Ti O O O Ba Ti O O O Ba Ti O O O Ba Ti O O Zr Ge Ge Zr Zr Ge Ge Zr Zr Ge Ge Zr Zr Ge Ge Zr Zr Ge Ge Zr Zr Ge Ge Zr Zr Ge Ge Zr", "substrate_atoms": 70, "positions_from_the_learned_potential_A": [[-2.06, 1.4, 6.83], [-4.04, 5.62, 7.85], [-1.98, 2.59, 8.1], [-0.07, 2.93, 8.02], [-2.08, 4.35, 9.34], [-2.05, 1.46, 9.5], [-4.02, 2.79, 10.85], [-1.93, 5.54, 10.81], [-0.09, 5.61, 10.81], [-2.06, 1.41, 12.23], [-2.06, 4.22, 12.23], [-4.03, 0.0, 13.64], [-1.95, 2.81, 13.64], [-0.08, 2.81, 13.64], [-2.06, 4.22, 15.05], [-2.06, 1.41, 15.05], [-4.03, 2.81, 16.45], [-1.95, 0.0, 16.45], [-0.08, 0.0, 16.45], [-2.06, 1.41, 17.86], [-2.06, 4.22, 17.86], [-4.03, 0.0, 19.26], [-1.95, 2.81, 19.26], [-0.08, 2.81, 19.26], [-2.07, 4.19, 20.74], [-2.06, 1.38, 20.69], [-4.02, 2.81, 22.06], [-2.02, 0.01, 22.06], [-0.06, 5.6, 22.07], [-1.97, 1.47, 23.43], [-2.07, 4.25, 23.66], [-4.11, 5.55, 25.17], [-2.16, 2.7, 24.88], [-8.02, 2.96, 25.16], [-2.03, 1.18, 26.07], [-6.1, 1.4, 6.83], [-0.0, 5.62, 7.85], [-6.02, 2.59, 8.1], [-4.11, 2.93, 8.02], [-6.12, 4.35, 9.34], [-6.09, 1.46, 9.5], [-8.06, 2.79, 10.85], [-5.97, 5.54, 10.81], [-4.13, 5.61, 10.81], [-6.1, 1.41, 12.23], [-6.1, 4.22, 12.23], [-8.06, 0.0, 13.64], [-5.99, 2.81, 13.64], [-4.12, 2.81, 13.64], [-6.1, 4.22, 15.05], [-6.1, 1.41, 15.05], [-8.06, 2.81, 16.45], [-5.99, 0.0, 16.45], [-4.12, 0.0, 16.45], [-6.1, 1.41, 17.86], [-6.1, 4.22, 17.86], [-8.06, 0.0, 19.26], [-5.99, 2.81, 19.26], [-4.12, 2.81, 19.26], [-6.07, 4.22, 20.73], [-6.08, 1.41, 20.75], [-0.02, 2.83, 22.07], [-6.0, 0.01, 22.04], [-4.09, 0.01, 22.15], [-6.12, 1.36, 23.62], [-6.05, 4.21, 23.59], [-0.11, 0.08, 24.7], [-6.0, 2.83, 24.79], [-4.03, 2.68, 24.81], [-5.73, 3.5, 26.59], [-7.11, 1.03, 37.97], [-7.91, 3.86, 37.95], [-4.46, 0.75, 37.68], [-5.26, 3.7, 36.99], [-2.15, 5.12, 36.57], [-2.9, 2.39, 36.42], [-7.58, 5.21, 35.78], [-0.31, 2.3, 35.43], [-5.26, 0.87, 34.91], [-6.07, 3.51, 34.44], [-2.63, 0.75, 34.18], [-3.42, 3.66, 33.76], [-0.35, 5.11, 33.2], [-1.14, 2.44, 32.81], [-5.76, 5.24, 32.48], [-6.57, 2.27, 32.08], [-3.49, 0.82, 31.5], [-4.26, 3.5, 31.07], [-0.88, 0.7, 30.78], [-1.65, 3.67, 30.33], [-6.58, 5.1, 29.96], [-7.38, 2.37, 29.53], [-4.05, 5.42, 28.88], [-4.85, 2.6, 28.43], [-1.67, 0.99, 28.07], [-2.42, 3.79, 27.62], [-6.94, 0.73, 27.53], [-7.76, 3.54, 27.19]], "relaxed_positions_A": [[-2.06, 1.4, 6.83], [-4.04, 5.62, 7.85], [-1.98, 2.59, 8.1], [-0.07, 2.93, 8.02], [-2.08, 4.35, 9.34], [-2.05, 1.46, 9.5], [-4.02, 2.79, 10.85], [-1.93, 5.54, 10.81], [-0.09, 5.61, 10.81], [-2.06, 1.41, 12.23], [-2.06, 4.22, 12.23], [-4.03, 0.0, 13.64], [-1.95, 2.81, 13.64], [-0.08, 2.81, 13.64], [-2.06, 4.22, 15.05], [-2.06, 1.41, 15.05], [-4.03, 2.81, 16.45], [-1.95, 0.0, 16.45], [-0.08, 0.0, 16.45], [-2.06, 1.41, 17.86], [-2.06, 4.22, 17.86], [-4.03, 0.0, 19.26], [-1.95, 2.81, 19.26], [-0.08, 2.81, 19.26], [-2.06, 4.2, 20.73], [-2.05, 1.38, 20.68], [-4.04, 2.81, 22.06], [-2.14, -0.01, 22.07], [0.04, 5.6, 22.07], [-1.94, 1.48, 23.42], [-2.05, 4.26, 23.65], [-4.12, 5.52, 25.15], [-2.17, 2.67, 24.88], [-7.99, 2.95, 25.17], [-2.02, 1.19, 26.06], [-6.1, 1.4, 6.83], [-0.0, 5.62, 7.85], [-6.02, 2.59, 8.1], [-4.11, 2.93, 8.02], [-6.12, 4.35, 9.34], [-6.09, 1.46, 9.5], [-8.06, 2.79, 10.85], [-5.97, 5.54, 10.81], [-4.13, 5.61, 10.81], [-6.1, 1.41, 12.23], [-6.1, 4.22, 12.23], [-8.06, 0.0, 13.64], [-5.99, 2.81, 13.64], [-4.12, 2.81, 13.64], [-6.1, 4.22, 15.05], [-6.1, 1.41, 15.05], [-8.06, 2.81, 16.45], [-5.99, 0.0, 16.45], [-4.12, 0.0, 16.45], [-6.1, 1.41, 17.86], [-6.1, 4.22, 17.86], [-8.06, 0.0, 19.26], [-5.99, 2.81, 19.26], [-4.12, 2.81, 19.26], [-6.06, 4.22, 20.72], [-6.07, 1.41, 20.73], [-0.04, 2.83, 22.06], [-6.11, 0.02, 22.03], [-4.03, 0.01, 22.15], [-6.1, 1.35, 23.62], [-6.04, 4.2, 23.6], [-0.11, 0.08, 24.69], [-6.02, 2.83, 24.8], [-4.02, 2.67, 24.78], [-5.7, 3.49, 26.57], [-7.15, 1.04, 38.01], [-7.95, 3.87, 38.0], [-4.5, 0.76, 37.73], [-5.3, 3.71, 37.04], [-2.2, 5.13, 36.61], [-2.94, 2.4, 36.47], [-7.63, 5.22, 35.82], [-0.35, 2.31, 35.47], [-5.3, 0.88, 34.95], [-6.11, 3.53, 34.48], [-2.67, 0.76, 34.22], [-3.46, 3.67, 33.81], [-0.39, 5.12, 33.24], [-1.18, 2.45, 32.86], [-5.81, 5.25, 32.52], [-6.58, 2.29, 32.11], [-3.51, 0.84, 31.55], [-4.28, 3.56, 31.1], [-0.9, 0.73, 30.81], [-1.65, 3.7, 30.36], [-6.61, 5.08, 29.99], [-7.39, 2.35, 29.55], [-4.08, 5.45, 28.9], [-4.88, 2.62, 28.44], [-1.66, 1.0, 28.07], [-2.41, 3.78, 27.67], [-6.91, 0.74, 27.56], [-7.77, 3.59, 27.22]], "largest_force_eV_per_A": 0.027}, "notes_on_the_results": {"warnings": ["BaTiO₃'s bare levels, and so the dipole, are those of its partly filled plane, and may be far from a real surface's. So may the line-up, where the crystals hardly bond.", "The Fermi level has reached r²SCAN's own conduction band, whose carriers hold it back, so the barriers are less sure. The edges are read just behind the relaxed atoms.", "The joined cell has rearranged, moving an atom of O in BaTiO₃ by 2.1 Å, and another search could end elsewhere.", "Alone, the slab of BaTiO₃ has rearranged, moving an atom of O by 2.8 Å. Its bare levels are that slab's, and the work is measured against it."]}, "run_times": ["structure search with the learned potential PET-MAD and D3 (98 atoms): 250 s on 16 vCPUs (AMD EPYC).", "r²SCAN+rVV10 potentials and edges of a bulk crystal in our DFT code (5 atoms): 7 s on 16 vCPUs (Intel Xeon).", "HSE06 band edges of a bulk crystal in our DFT code (5 atoms): 14 s on 16 vCPUs (Intel Xeon).", "r²SCAN+rVV10 relaxation of a slab in our DFT code, 5 runs (28 to 98 atoms): 38 to 480 s each on 16 vCPUs (AMD EPYC, Intel Xeon).", "r²SCAN+rVV10 single point of a slab in our DFT code, 5 runs (28 to 98 atoms): 26 to 244 s each on 16 vCPUs (AMD EPYC)."]}